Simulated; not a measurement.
{"material": "P-3m1 Co₂AlSi₂(11-20) on P4₁2₁2 SiO₂(001)", "family": "metals on semiconductors and insulators", "design": {"substrate": "SiO2 P4_12_12", "film": "Co2AlSi2", "fit": 1}, "method": "One abrupt interface between two stoichiometric slabs in vacuum, at 0 K, with the film strained to the substrate. Indices are on the axes of each space group's standard setting. Each crystal was relaxed beforehand in r²SCAN+rVV10 in VASP. The learned potential PET-MAD ranked its faces and endings, and with D3 chose the arrangement, and but for magnetic metals and some other magnets set the film's thinning and inner displacements and each slab's far face, which DFT holds as they are. r²SCAN+rVV10 in our DFT code (PAW, 480 eV, dipole correction) relaxed up to 6 Å on each side of the interface, and the same atoms of each slab alone, for up to three pairs of endings. The values are those of the pair with the highest work of separation less the cost of its two cuts, which is the potential's. That pair's bare substrate is then looked up in a table, made once beforehand, of the slabs that this library's calculations relaxed for the same cut of that face. The lowest in the same cell and on the same k-mesh is taken, unless one on another mesh, or in a smaller cell that tiles this one, is clearly lower. Any with more paired anions is passed over. The table's slab is run as it stands, in this cell and on this k-mesh, and here it's 0.46 J/m² lower than the search's own. So the work of separation, the substrate's bare levels and the dipole are that slab's. The bare film is the search's own, and may not be its lowest. The field that carries the joined cell's band edges to the interface is still fitted with the search's own slab. Band edges are those of the unstrained bulk crystals in HSE06, plus any spin–orbit shift, lined up by the atoms' potentials in each slab's middle, and followed to the interface along any field there.", "check_against_measurements": {"summary": "The barriers were compared with published measurements on 249 pairs, whatever face was measured and with a pair's two barriers related by its measured gap, and were 0.45 eV off for electrons and 0.53 for holes (root mean square), with the largest misses on wide gaps. Their differences between two substrates under one metal beat predicting none, though for electrons only narrowly without the gaps of over 5 eV, but those between two metals on one substrate didn't: they were 0.44 eV off against 0.38, though 70% of those measured at 0.2 eV or more had the right sign. The works were compared with those of 62 pairs, mostly from liquid drops on ceramics or glass and then raised by 28% (the median by which the solid metals' calculated surface energies exceed their liquids' measured surface tensions), and were 0.76 J/m² too high on average, most of all on nitrides, SiC and diamond, and their differences were worse than predicting none (1.04 against 0.54 J/m²). The dipole is unchecked. Where two metals' barriers were calculated to differ by 0.65 eV or more, the measured difference was typically a third of that, so a ranking of metals is the calculation's, and may not hold in real contacts. The 25 electron barriers that were calculated at 0.6 eV or less, with 1.5 eV or more for holes, were 0.5 eV too low on average. About a fifth of the library was added after this comparison: most of its magnets, ordered alloys and semimetals, every crystal of over 24 atoms, and those with Pr, Nd or a noble gas. Eleven electron barriers with those metals, seven of them Cr's, were then 0.77 eV off, or 0.43 without Cr on BN, which was 2.2 eV too low. Three more were stopped unfinished.", "properties": {"electron barrier": {"bar": "missed, with an error in a change of substrate of 0.63 eV, against a bar of 0.40 and 1.31 for predicting no change", "least_change_taken_as_resolved": "0.65 eV"}, "hole barrier": {"bar": "missed, with an error in a change of substrate of 0.80 eV, against a bar of 0.40 and 1.71 for predicting no change", "least_change_taken_as_resolved": "0.8 eV"}}, "failed": {"a barrier's change between two metals on one substrate": "an error of 0.44 eV, against a bar of 0.40 and 0.38 for predicting no change", "work of separation": "an error in a change of 1.04 J/m², against a bar of 0.45 and 0.54 for predicting no change"}}, "known_limit": "Against measurements of liquid metals on crystals with a gap, this method's works of separation did worse than predicting no change. They are those of ideal, clean faces, and can be many times the measured ones, above all on diamond, SiC and nitrides.", "warnings": ["Nothing tests how far the two crystals would react in time, or whether this interface could be grown. Other faces, endings or oxygen contents can give very different values."], "caution": "Some of these results are doubtful; see the notes after them.", "substrate": {"formula": "SiO2", "space_group": "P4_12_12", "lattice_lengths_A": [4.954, 4.954, 6.855], "face": "(001)", "cells_in_the_ending": 1, "outer_planes_before_relaxing": "O, Si at 0.4 Å, O at 0.9 Å, O at 1.7 Å", "on_the_relaxed_bare_face": "each element's outermost atom lies at a depth of 0.0 Å for O and 1.5 Å for Si", "hse06_gap_eV": 7.56, "r2scan_rvv10_gap_without_spin_orbit_coupling_eV": 6.27, "spin_orbit_coupling_included": false, "bare_ionisation_energy_eV": 10.72, "bare_electron_affinity_eV": 3.17}, "film": {"formula": "Co2AlSi2", "space_group": "P-3m1", "lattice_lengths_A": [3.884, 3.884, 4.58], "face": "(11-20)", "cells_in_the_ending": 1, "outer_planes_before_relaxing": "Co₂AlSi₂, Co₂AlSi₂ at 1.9 Å", "on_the_relaxed_bare_face": "each element's outermost atom lies at a depth of 0.0 Å for Al, 0.2 Å for Co and 0.2 Å for Si", "note": "The lattice lengths are the unstrained crystal's, and the bare levels the strained film's.", "bare_work_function_eV": 4.97}, "fit": "3 cells of Co₂AlSi₂(11-20) on 4 of SiO₂(001), with [1-100] along [110], in 98.2 Å² and 222 atoms; the film is strained by +4.1% and +2.0% in the plane and −1.7% along its normal", "values": {"electron_barrier_eV": 3.55, "hole_barrier_eV": 4.01, "work_of_separation_J_per_m2": 1.27, "shortest_distance_across_A": 1.73, "interface_dipole_eV": -1.75}, "standard_errors": {}, "definitions": {"electron_barrier_eV": "The substrate's conduction edge less the Fermi level.", "hole_barrier_eV": "The Fermi level less the substrate's valence edge.", "work_of_separation_J_per_m2": "The energy to part the interface into two relaxed slabs, with the film still strained.", "shortest_distance_across_A": "The shortest distance between an atom of the substrate and one of the film.", "interface_dipole_eV": "How far joining raises the film's levels against the substrate's, from where a common vacuum level puts them."}, "search": ["the learned potential PET-MAD, with D3's dispersion, relaxed 32 placings of 2 pairs of endings, and has a work of separation of 1.70 J/m² for this one, against its own bare slabs", "SiO₂ ends, before relaxing and in one cell of its face, in O, Si at 0.4 Å, O at 0.9 Å, O at 1.7 Å", "Co₂AlSi₂ ends, before relaxing and in one cell of its face, in Co₂AlSi₂, Co₂AlSi₂ at 1.9 Å"], "other_endings": ["with SiO₂ ending in O, Si at 1.3 Å, O at 1.7 Å, O at 2.5 Å, the search's own cells rank 0.15 J/m² behind in the same DFT, and that pair was taken no further"], "bonding": "shortest distance across 1.73 Å (Si–O, the film's atom first); contacts within 1.17 times their covalent radii and 0.7 Å of both atoms' shortest: Si–O 1.0 per nm² at 1.73 Å, Al–O 3.1 per nm² at 1.74–2.13 Å, Co–O 1.0 per nm² at 2.04 Å, Co–Si 2.0 per nm² at 2.22–2.29 Å, Si–Si 1.0 per nm² at 2.38 Å, Al–Si 1.0 per nm² at 2.64 Å", "structure": {"cell_A": [[4.954, 4.954, 0.0], [-9.907, 9.907, 0.0], [0.0, 0.0, 43.2]], "symbols": "O Si O O Si O O Si O O Si O O Si O O Si O O Si O O Si O O Si O O Si O O Si O O Si O O Si O O Si O O Si O O Si O O Si O O Si O O Si O O Si O O Si O O Si O O Si O O Si O O Si O O Si O O Si O O Si O O Si O O Si O O Si O O Si O O Si O O Si O O Si O O Si O O Si O O Si O O Si O O Si O O Si O O Si O O Si O O Si O Co Co Al Si Si Co Co Al Si Si Co Co Al Si Si Co Co Al Si Si Co Co Al Si Si Co Co Al Si Si Co Co Al Si Si Co Co Al Si Si Co Co Al Si Si Co Co Al Si Si Co Co Al Si Si Co Co Al Si Si Co Co Al Si Si Co Co Al Si Si Co Co Al Si Si Co Co Al Si Si Co Co Al Si Si Co Co Al Si Si", "substrate_atoms": 132, "positions_from_the_learned_potential_A": [[-0.79, 6.26, 6.94], [-4.48, 5.9, 7.68], [-3.85, 9.39, 7.85], [-3.61, 6.87, 8.62], [-3.42, 8.41, 9.07], [-1.89, 8.62, 9.5], [-4.37, 8.73, 10.34], [-0.95, 8.94, 10.78], [-1.16, 5.53, 11.22], [-1.3, 8.0, 12.04], [-1.51, 6.47, 12.49], [-3.05, 6.26, 12.94], [-0.57, 6.13, 13.75], [-3.99, 5.92, 14.2], [-3.78, 9.34, 14.65], [-3.65, 6.86, 15.46], [-3.44, 8.39, 15.91], [-1.91, 8.6, 16.36], [-4.38, 8.73, 17.18], [-0.96, 8.94, 17.63], [-1.17, 5.52, 18.08], [-1.3, 8.0, 18.89], [-1.51, 6.47, 19.34], [-3.05, 6.2, 19.74], [-0.55, 6.03, 20.59], [-3.98, 5.96, 21.04], [-3.48, 9.42, 21.23], [-3.46, 6.97, 22.21], [-3.83, 8.52, 22.51], [-3.09, 9.1, 23.8], [-5.42, 8.56, 22.68], [-1.71, 9.82, 24.41], [-0.94, 5.47, 24.84], [-5.74, 6.26, 6.94], [-4.48, 10.85, 7.68], [-8.8, 9.39, 7.85], [-3.61, 11.82, 8.62], [-8.38, 8.41, 9.07], [-6.84, 8.62, 9.5], [-4.37, 13.68, 10.34], [-5.91, 8.94, 10.78], [-1.16, 10.48, 11.22], [-6.26, 8.0, 12.04], [-1.51, 11.42, 12.49], [-3.05, 11.21, 12.94], [-5.52, 6.13, 13.75], [-3.99, 10.87, 14.2], [-8.73, 9.34, 14.65], [-3.65, 11.82, 15.46], [-3.44, 13.35, 15.91], [-6.86, 8.6, 16.36], [-4.38, 13.69, 17.18], [-5.92, 8.94, 17.63], [-1.17, 10.48, 18.08], [-6.26, 8.0, 18.89], [-1.51, 11.42, 19.34], [-3.06, 11.36, 19.72], [-5.52, 6.2, 20.63], [-3.98, 10.93, 20.95], [-8.68, 9.31, 21.39], [-3.85, 11.82, 22.29], [-3.99, 13.36, 22.7], [-7.81, 8.71, 23.82], [-5.45, 13.74, 23.28], [-6.32, 8.03, 23.92], [-6.37, 6.4, 23.86], [-5.74, 11.22, 6.94], [0.48, 0.94, 7.68], [1.1, 4.43, 7.85], [1.34, 1.92, 8.62], [1.53, 3.46, 9.07], [3.06, 3.67, 9.5], [0.59, 3.77, 10.34], [-5.91, 13.9, 10.78], [-6.12, 10.48, 11.22], [-6.26, 12.95, 12.04], [-6.47, 11.42, 12.49], [-8.0, 11.21, 12.94], [-5.52, 11.08, 13.75], [0.96, 0.96, 14.2], [1.17, 4.38, 14.65], [1.3, 1.91, 15.46], [1.51, 3.44, 15.91], [3.05, 3.65, 16.36], [0.57, 3.78, 17.18], [3.99, 3.99, 17.63], [-6.13, 10.48, 18.08], [-6.26, 12.95, 18.89], [-6.47, 11.42, 19.34], [-8.03, 11.24, 19.7], [-5.55, 11.0, 20.59], [-8.92, 10.86, 20.98], [1.27, 4.52, 22.0], [1.41, 1.85, 22.24], [1.09, 3.24, 22.98], [2.09, 3.17, 24.35], [-0.43, 3.21, 23.54], [3.61, 3.97, 24.65], [-5.61, 8.67, 25.24], [-0.79, 1.31, 6.94], [0.48, 5.9, 7.68], [-3.85, 4.43, 7.85], [1.34, 6.87, 8.62], [-3.42, 3.46, 9.07], [-1.89, 3.67, 9.5], [0.59, 8.73, 10.34], [-0.95, 3.99, 10.78], [3.79, 5.53, 11.22], [-1.3, 3.05, 12.04], [-1.51, 1.51, 12.49], [1.91, 6.26, 12.94], [-0.57, 1.17, 13.75], [0.96, 5.92, 14.2], [-3.78, 4.38, 14.65], [1.3, 6.86, 15.46], [-3.44, 3.44, 15.91], [-1.91, 3.65, 16.36], [0.57, 8.73, 17.18], [-0.96, 3.99, 17.63], [3.78, 5.52, 18.08], [-1.3, 3.05, 18.89], [-1.51, 1.51, 19.34], [1.96, 6.23, 20.0], [-0.55, 1.21, 20.59], [0.94, 5.95, 21.24], [-3.84, 4.46, 21.56], [0.96, 7.01, 22.46], [0.84, 8.54, 22.9], [-2.95, 3.91, 23.98], [-0.53, 8.93, 23.66], [-1.45, 3.94, 24.56], [2.92, 5.45, 24.84], [-4.11, 10.46, 36.08], [-8.02, 11.11, 36.08], [4.66, 5.0, 36.26], [-5.81, 12.03, 36.06], [-6.32, 9.54, 36.06], [-6.62, 8.02, 34.23], [-5.52, 13.55, 34.23], [2.19, 2.53, 34.21], [-8.25, 9.63, 34.29], [-3.89, 11.94, 34.3], [-4.12, 10.5, 32.32], [-8.02, 11.07, 32.32], [4.66, 5.0, 32.33], [-5.74, 12.11, 32.34], [-6.39, 9.46, 32.34], [-6.6, 8.02, 30.44], [-5.55, 13.53, 30.43], [2.18, 2.55, 30.4], [-8.21, 9.65, 30.41], [-3.93, 11.92, 30.42], [-4.13, 10.41, 28.46], [-7.96, 11.08, 28.49], [4.65, 4.99, 28.55], [-5.77, 12.05, 28.51], [-6.37, 9.44, 28.49], [-6.7, 7.97, 26.75], [-5.54, 13.48, 26.69], [2.18, 2.49, 26.27], [-8.36, 9.51, 26.75], [-3.84, 11.97, 26.73], [-0.81, 7.16, 36.08], [-4.72, 7.8, 36.08], [-1.94, 11.61, 36.26], [-2.51, 8.72, 36.06], [-3.02, 6.24, 36.06], [-3.32, 4.72, 34.23], [-2.22, 10.25, 34.23], [-4.42, 9.13, 34.21], [-4.94, 6.33, 34.29], [-0.59, 8.63, 34.3], [-0.82, 7.2, 32.32], [-4.72, 7.76, 32.32], [-1.94, 11.61, 32.33], [-2.44, 8.81, 32.34], [-3.09, 6.16, 32.34], [-3.28, 4.74, 30.46], [-2.25, 10.23, 30.44], [-4.44, 9.14, 30.43], [-4.93, 6.33, 30.43], [-0.61, 8.63, 30.44], [-0.85, 7.19, 28.52], [-4.7, 7.78, 28.5], [-1.99, 11.6, 28.57], [-2.47, 8.78, 28.53], [-3.05, 6.16, 28.52], [-3.35, 4.71, 26.75], [-2.22, 10.18, 26.63], [-4.28, 9.01, 26.37], [-5.0, 6.2, 26.88], [-0.53, 8.71, 26.79], [2.49, 3.86, 36.08], [-1.42, 4.5, 36.08], [1.36, 8.31, 36.26], [0.79, 5.42, 36.06], [0.28, 2.94, 36.06], [-0.02, 1.41, 34.23], [1.09, 6.94, 34.23], [-1.12, 5.83, 34.21], [-1.64, 3.03, 34.29], [2.72, 5.33, 34.3], [2.49, 3.9, 32.32], [-1.42, 4.46, 32.32], [1.36, 8.3, 32.33], [0.86, 5.51, 32.34], [0.21, 2.86, 32.34], [0.01, 1.42, 30.41], [1.07, 6.93, 30.43], [-1.09, 5.82, 30.43], [-1.6, 3.04, 30.43], [2.69, 5.32, 30.39], [2.46, 3.87, 28.41], [-1.36, 4.5, 28.49], [1.39, 8.34, 28.61], [0.86, 5.51, 28.48], [0.28, 2.87, 28.45], [0.09, 1.37, 26.72], [1.11, 7.06, 26.81], [-1.06, 5.91, 26.52], [-1.63, 2.99, 26.74], [2.81, 5.53, 26.54]], "relaxed_positions_A": [[-0.79, 6.26, 6.94], [-4.48, 5.9, 7.68], [-3.85, 9.39, 7.85], [-3.61, 6.87, 8.62], [-3.42, 8.41, 9.07], [-1.89, 8.62, 9.5], [-4.37, 8.73, 10.34], [-0.95, 8.94, 10.78], [-1.16, 5.53, 11.22], [-1.3, 8.0, 12.04], [-1.51, 6.47, 12.49], [-3.05, 6.26, 12.94], [-0.57, 6.13, 13.75], [-3.99, 5.92, 14.2], [-3.78, 9.34, 14.65], [-3.65, 6.86, 15.46], [-3.44, 8.39, 15.91], [-1.91, 8.6, 16.36], [-4.38, 8.73, 17.18], [-0.96, 8.94, 17.63], [-1.17, 5.52, 18.08], [-1.3, 8.0, 18.89], [-1.51, 6.47, 19.34], [-3.05, 6.21, 19.75], [-0.56, 6.03, 20.59], [-3.98, 5.96, 21.05], [-3.5, 9.4, 21.18], [-3.48, 6.97, 22.22], [-3.82, 8.52, 22.49], [-3.05, 9.15, 23.75], [-5.43, 8.62, 22.68], [-1.7, 9.86, 24.41], [-0.88, 5.4, 24.87], [-5.74, 6.26, 6.94], [-4.48, 10.85, 7.68], [-8.8, 9.39, 7.85], [-3.61, 11.82, 8.62], [-8.38, 8.41, 9.07], [-6.84, 8.62, 9.5], [-4.37, 13.68, 10.34], [-5.91, 8.94, 10.78], [-1.16, 10.48, 11.22], [-6.26, 8.0, 12.04], [-1.51, 11.42, 12.49], [-3.05, 11.21, 12.94], [-5.52, 6.13, 13.75], [-3.99, 10.87, 14.2], [-8.73, 9.34, 14.65], [-3.65, 11.82, 15.46], [-3.44, 13.35, 15.91], [-6.86, 8.6, 16.36], [-4.38, 13.69, 17.18], [-5.92, 8.94, 17.63], [-1.17, 10.48, 18.08], [-6.26, 8.0, 18.89], [-1.51, 11.42, 19.34], [-3.09, 11.38, 19.69], [-5.53, 6.17, 20.62], [-3.99, 10.92, 20.93], [-8.67, 9.32, 21.38], [-3.81, 11.82, 22.26], [-3.96, 13.36, 22.69], [-7.78, 8.67, 23.81], [-5.43, 13.73, 23.26], [-6.29, 8.02, 23.9], [-6.33, 6.41, 23.78], [-5.74, 11.22, 6.94], [0.48, 0.94, 7.68], [1.1, 4.43, 7.85], [1.34, 1.92, 8.62], [1.53, 3.46, 9.07], [3.06, 3.67, 9.5], [0.59, 3.77, 10.34], [-5.91, 13.9, 10.78], [-6.12, 10.48, 11.22], [-6.26, 12.95, 12.04], [-6.47, 11.42, 12.49], [-8.0, 11.21, 12.94], [-5.52, 11.08, 13.75], [0.96, 0.96, 14.2], [1.17, 4.38, 14.65], [1.3, 1.91, 15.46], [1.51, 3.44, 15.91], [3.05, 3.65, 16.36], [0.57, 3.78, 17.18], [3.99, 3.99, 17.63], [-6.13, 10.48, 18.08], [-6.26, 12.95, 18.89], [-6.47, 11.42, 19.34], [-8.02, 11.22, 19.69], [-5.56, 11.02, 20.59], [-8.91, 10.86, 20.97], [1.27, 4.52, 21.95], [1.43, 1.89, 22.21], [1.08, 3.26, 22.97], [2.11, 3.2, 24.3], [-0.43, 3.18, 23.51], [3.63, 3.96, 24.65], [-5.54, 8.61, 25.22], [-0.79, 1.31, 6.94], [0.48, 5.9, 7.68], [-3.85, 4.43, 7.85], [1.34, 6.87, 8.62], [-3.42, 3.46, 9.07], [-1.89, 3.67, 9.5], [0.59, 8.73, 10.34], [-0.95, 3.99, 10.78], [3.79, 5.53, 11.22], [-1.3, 3.05, 12.04], [-1.51, 1.51, 12.49], [1.91, 6.26, 12.94], [-0.57, 1.17, 13.75], [0.96, 5.92, 14.2], [-3.78, 4.38, 14.65], [1.3, 6.86, 15.46], [-3.44, 3.44, 15.91], [-1.91, 3.65, 16.36], [0.57, 8.73, 17.18], [-0.96, 3.99, 17.63], [3.78, 5.52, 18.08], [-1.3, 3.05, 18.89], [-1.51, 1.51, 19.34], [1.96, 6.23, 19.99], [-0.54, 1.19, 20.59], [0.93, 5.96, 21.24], [-3.86, 4.46, 21.6], [0.98, 7.02, 22.45], [0.86, 8.55, 22.95], [-2.91, 3.93, 23.99], [-0.52, 8.92, 23.71], [-1.41, 3.9, 24.59], [3.02, 5.49, 24.89], [-4.11, 10.42, 36.1], [-8.01, 11.07, 36.1], [4.67, 4.97, 36.28], [-5.81, 11.99, 36.08], [-6.32, 9.5, 36.08], [-6.61, 7.98, 34.24], [-5.51, 13.51, 34.25], [2.19, 2.49, 34.23], [-8.24, 9.6, 34.31], [-3.88, 11.9, 34.31], [-4.11, 10.46, 32.34], [-8.02, 11.03, 32.34], [4.67, 4.96, 32.35], [-5.74, 12.07, 32.36], [-6.39, 9.42, 32.36], [-6.6, 7.99, 30.45], [-5.54, 13.5, 30.44], [2.19, 2.51, 30.41], [-8.21, 9.61, 30.42], [-3.92, 11.89, 30.43], [-4.16, 10.36, 28.46], [-7.97, 11.06, 28.47], [4.64, 4.95, 28.55], [-5.76, 12.03, 28.53], [-6.38, 9.4, 28.51], [-6.7, 7.94, 26.77], [-5.53, 13.43, 26.69], [2.18, 2.49, 26.31], [-8.37, 9.44, 26.79], [-3.82, 11.92, 26.72], [-0.8, 7.12, 36.1], [-4.71, 7.77, 36.1], [-1.94, 11.57, 36.28], [-2.5, 8.69, 36.08], [-3.01, 6.2, 36.08], [-3.31, 4.68, 34.24], [-2.21, 10.21, 34.25], [-4.41, 9.09, 34.23], [-4.94, 6.29, 34.31], [-0.58, 8.6, 34.31], [-0.81, 7.16, 32.34], [-4.71, 7.73, 32.34], [-1.93, 11.57, 32.35], [-2.44, 8.77, 32.36], [-3.09, 6.12, 32.36], [-3.28, 4.7, 30.47], [-2.24, 10.2, 30.45], [-4.43, 9.1, 30.44], [-4.92, 6.29, 30.43], [-0.6, 8.6, 30.46], [-0.84, 7.15, 28.54], [-4.68, 7.74, 28.5], [-2.0, 11.56, 28.58], [-2.46, 8.75, 28.54], [-3.05, 6.13, 28.54], [-3.36, 4.67, 26.77], [-2.18, 10.16, 26.62], [-4.27, 9.04, 26.39], [-5.0, 6.16, 26.89], [-0.53, 8.66, 26.82], [2.5, 3.82, 36.1], [-1.41, 4.46, 36.1], [1.37, 8.27, 36.28], [0.8, 5.38, 36.08], [0.29, 2.9, 36.08], [-0.01, 1.38, 34.24], [1.09, 6.91, 34.25], [-1.11, 5.79, 34.23], [-1.64, 2.99, 34.31], [2.72, 5.29, 34.31], [2.49, 3.86, 32.34], [-1.41, 4.42, 32.34], [1.37, 8.27, 32.35], [0.87, 5.47, 32.36], [0.22, 2.82, 32.36], [0.02, 1.38, 30.41], [1.08, 6.9, 30.45], [-1.09, 5.78, 30.44], [-1.59, 3.0, 30.45], [2.69, 5.29, 30.41], [2.44, 3.84, 28.42], [-1.37, 4.47, 28.5], [1.4, 8.3, 28.63], [0.86, 5.47, 28.49], [0.26, 2.84, 28.47], [0.1, 1.33, 26.69], [1.12, 7.02, 26.82], [-1.07, 5.87, 26.54], [-1.63, 2.94, 26.76], [2.82, 5.49, 26.61]], "largest_force_eV_per_A": 0.05}, "notes_on_the_results": {"warnings": ["Alone, the slab of SiO₂ has states deep in its gap, as a face that isn't fully reconstructed does. Its bare levels, the dipole and the work may therefore be far from a real surface's, and so may the line-up where the crystals hardly bond.", "The joined cell has rearranged, moving an atom of O in SiO₂ by 2.0 Å, and another search could end elsewhere.", "Alone, the slab of SiO₂ has rearranged, moving an atom of O by 2.7 Å. Its bare levels are that slab's, and the work is measured against it.", "The method joins the film to the table's slab again only where under 0.5 J/m² of work is left, so this joined cell is the search's own, and may not be the lowest. A lower one would have a higher work, and could have another line-up and dipole.", "The comparison with measurements had each search's own bare slabs and joined cell, so it doesn't test a work that is found this way."]}, "run_times": ["structure search with the learned potential PET-MAD and D3 (222 atoms): 771 s on 16 vCPUs (AMD EPYC).", "r²SCAN+rVV10 potentials and edges of a bulk crystal in our DFT code (12 atoms): 4 s on 16 vCPUs (AMD EPYC).", "HSE06 band edges of a bulk crystal in our DFT code (12 atoms): 8 s on 16 vCPUs (AMD EPYC).", "r²SCAN+rVV10 relaxation of a slab in our DFT code, 5 runs (90 to 222 atoms): 45 to 688 s each on 16 vCPUs (AMD EPYC, Intel Xeon).", "r²SCAN+rVV10 single point of a slab in our DFT code, 5 runs (90 to 222 atoms): 75 to 287 s each on 16 vCPUs (AMD EPYC, Intel Xeon).", "r²SCAN+rVV10 single point of the table's slab in our DFT code (132 atoms): 118 s on 16 vCPUs (Intel Xeon).", "HSE06 band edges of SiO₂, at listed points and over the zone, in our DFT code (12 atoms): 13 s on 16 vCPUs (AMD EPYC)."]}